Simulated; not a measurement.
{"series": "Adsorption of the hydrides of group 16 on Ir(111), with a quarter layer of O in fcc hollows (2×2)", "what_changes": "the element", "about": "These values are gathered from the members' own records, and the series may have further members that aren't given here. A pair of members is compared in the methods that have both. The methods disagree on it if two put it in opposite orders, each by more than any stated margin, and it's otherwise too close to tell if one is within that margin. Signs are counted likewise. A percentage is null where the mean size is within the margin. Agreement between methods doesn't show that they're right.", "quantities": [{"quantity": "adsorption energy, in eV", "methods_and_checks": ["Plane-wave PAW DFT, with one adsorbate in a periodic slab's cell. A learned potential proposed the poses, r²SCAN+rVV10 relaxed the best, and the other functionals took its lowest structure, which they relaxed again on metals and left as it was elsewhere, so another form may be lower in them. Each value is for the lowest structure found in which the adsorbate stays whole, counted from the clean slab and the free adsorbate, and is negative for binding. A member that reacted in every start, or in effect in its lowest structure, is missing. Reactions weren't searched for and no barrier was calculated, so a member with no remark on a lower product may be only metastable too. Members can also differ in their cell, as each one's coverage shows, and unlike surfaces in their slab's thickness and in how fully they're ended."], "members": [{"member": "H2O", "note": "1.0 per nm²; O bonded to the surface's Ir at 2.23 Å; its class is unchecked against measurements", "r²SCAN+rVV10": -0.9, "rev-vdW-DF2": -0.72, "vdW-DF2": -0.49, "RPBE": -0.25}, {"member": "H2S", "note": "1.0 per nm²; S bonded to the surface's Ir at 2.33 Å; its class is unchecked against measurements", "r²SCAN+rVV10": -1.51, "rev-vdW-DF2": -1.34, "vdW-DF2": -0.86, "RPBE": -0.67}, {"member": "H2Se", "note": "1.0 per nm²; Se bonded to the surface's Ir at 2.46 Å; its class is unchecked against measurements", "r²SCAN+rVV10": -1.55, "rev-vdW-DF2": -1.38, "vdW-DF2": -0.91, "RPBE": -0.7}], "agreement": {"margin": 0.05, "all methods": {"on_each_member's_sign": {"agree": 3, "disagree": 0}, "on_each_pair's_order": {"agree": 2, "disagree": 0, "too_close_to_tell": 1}}, "rev-vdW-DF2 against r²SCAN+rVV10": {"on_each_member's_sign": {"agree": 3, "disagree": 0}, "on_each_pair's_order": {"agree": 2, "disagree": 0, "too_close_to_tell": 1}, "mean_difference": 0.173, "mean_absolute_difference_as_percent_of_the_mean_size": 13.1, "mean_absolute_difference_in_changes_between_members_as_percent_of_their_mean_size": 1.5}, "vdW-DF2 against r²SCAN+rVV10": {"on_each_member's_sign": {"agree": 3, "disagree": 0}, "on_each_pair's_order": {"agree": 2, "disagree": 0, "too_close_to_tell": 1}, "mean_difference": 0.567, "mean_absolute_difference_as_percent_of_the_mean_size": 42.9, "mean_absolute_difference_in_changes_between_members_as_percent_of_their_mean_size": 36.9}, "RPBE against r²SCAN+rVV10": {"on_each_member's_sign": {"agree": 3, "disagree": 0}, "on_each_pair's_order": {"agree": 2, "disagree": 0, "too_close_to_tell": 1}, "mean_difference": 0.78, "mean_absolute_difference_as_percent_of_the_mean_size": 59.1, "mean_absolute_difference_in_changes_between_members_as_percent_of_their_mean_size": 30.8}}}]}